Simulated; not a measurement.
{"formula": "Ra3Cu2H8", "space_group": "R-3m", "property": "effective masses", "method": {"name": "r²SCAN without spin–orbit coupling or phonons, as the bare bands' conductivity masses, averaged over each edge's carriers at 300 K", "program": "The DFT code and BoltzTraP2 26.3.1", "known_error": "In our tests against HSE06 with spin–orbit coupling, r²SCAN's mean masses were 8% off for the electrons of 12 semiconductors and 13% off for the holes of nine, which were mostly too light."}, "notes": ["A carrier's mass is the harmonic mean over directions.", "The distance to the next band is the least at one k-point, among the states within 0.1 eV of the edge.", "Coordinates of k are in the reciprocal axes of the conventional cell.", "The remaining notes are on the crystal's structure and ground state.", "Nearly all the compounds of Ra from which the hull is built are copies of like elements' compounds, so a missing competing phase is likelier than usual.", "The gap in r²SCAN is typically 20 to 30% too narrow, by our tests."], "values": {"electron_mass_mₑ": 0.56, "electron_masses_by_direction_mₑ": {"in the ab plane": 0.67, "along c": 0.42}, "electron_density_of_states_mass_mₑ": 1.9, "effective_density_of_conduction_states_at_300_K_per_cm3": 6.5e+19, "conduction_bottom_at": "near k = (0.19, 0.4, 1)", "distance_to_the_next_conduction_band_eV": 0.64, "hole_mass_mₑ": 1.3, "hole_masses_by_direction_mₑ": {"in the ab plane": 4.9, "along c": 0.5}, "hole_density_of_states_mass_mₑ": 3.1, "effective_density_of_valence_states_at_300_K_per_cm3": 1.4e+20, "valence_top_at": "Γ", "distance_to_the_next_valence_band_eV": 0.44}, "structure": {"cell": {"a": 5.596, "c": 22.714}, "sites": [["Ra", "3a", 0, 0, 0], ["Ra", "6c", 0, 0, 0.2134], ["Cu", "6c", 0, 0, 0.4103], ["H", "6c", 0, 0, 0.339], ["H", "18h", 0.1602, 0.8398, 0.5636]], "relaxed_in": "r²SCAN", "starting_structure": "a guess, made by putting other elements into another crystal's structure, with its cell estimated from like compounds, by learned potentials and a fit to DFT's volumes"}, "ground_state": {"method": "r²SCAN", "program": "dft", "energy_above_hull_meV_per_atom": 0, "magnetic_order": "none"}, "run_times": {"this_property": ["r²SCAN single point with band energies, 3 runs (13 atoms, 49 k-points): from 13 s (bands at 14 k-points) to 25 s (bands at 40 k-points) on 4 vCPUs (Intel Xeon), summing to 53 s.", "r²SCAN single point with band energies, 4 runs (13 atoms, 49 k-points): from 8 s (bands at 251 k-points) to 28 s (bands at 320 k-points) on 16 vCPUs, summing to 87 s.", "BoltzTraP2, band interpolation and Boltzmann transport (13 atoms, 4 bands, 528 irreducible k-points): 21 s on 4 vCPUs (AMD EPYC).", "Together these used 28 vCPU-minutes."]}}